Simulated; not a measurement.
{"material": "Ia-3 Mg₃P₂(110) on R-3m KTbS₂(10-14)", "family": "junctions of semiconductors and insulators", "design": {"substrate": "KTbS2", "film": "Mg3P2", "fit": 1}, "method": "One abrupt interface between two stoichiometric slabs in vacuum, at 0 K, with the film strained to the substrate. Indices are on the axes of each space group's standard setting. Each crystal was relaxed beforehand in r²SCAN+rVV10 in VASP. The learned potential PET-MAD ranked its faces and endings, and with D3 chose the arrangement, and but for magnetic metals and some other magnets set the film's thinning and inner displacements and each slab's far face, which DFT holds as they are. r²SCAN+rVV10 in our DFT code (PAW, 480 eV, dipole correction) relaxed up to 6 Å on each side of the interface, and the same atoms of each slab alone, for up to three pairs of endings. The values are those of the pair with the highest work of separation less the cost of its two cuts, which is the potential's less what the bare slabs gain in DFT. Band edges are those of the unstrained bulk crystals in HSE06, plus any spin–orbit shift from r²SCAN in VASP, lined up by the atoms' potentials in each slab's middle, and followed to the interface along any field there.", "check_against_measurements": {"summary": "The valence offsets were compared with published measurements on 103 pairs, whatever face was measured, and the conduction offsets on 40, many of them derived from measured gaps. They were 0.91 and 0.93 eV off (root mean square). Half of the valence offsets were within 0.38 eV, but 19 missed by over 1 eV, and the worst by 3.9 eV. Sorted afterwards, those with a face that is said to be made neutral by a partly filled plane, or with a warning of a field, did no better than predicting no change, and those with a gap of over 6 eV were about 1.2 eV off. The work and the dipole are unchecked. About a fifth of the library was added after this comparison: most of its magnets, ordered alloys and semimetals, every crystal of over 24 atoms, and those with Pr, Nd or a noble gas.", "properties": {"valence offset": {"bar": "missed, with a mean error in a change of 0.92 eV, against a bar of 0.35 and 1.76 for predicting no change", "least_change_taken_as_resolved": "0.95 eV"}, "conduction offset": {"bar": "missed, with a mean error in a change of 0.70 eV, against a bar of 0.35 and 1.42 for predicting no change", "least_change_taken_as_resolved": "0.95 eV"}}}, "known_limit": "Where our DFT code holds a lanthanide's 4f shell in the core, it uses pslibrary's PAW files with an added f projector. That projector was set by agreement with VASP, so a repeat in VASP isn't wholly independent.", "warnings": ["The 4f electrons of Tb are held in the core, as for a trivalent atom, by pslibrary's PAW files with an added f projector that was set by agreement with VASP.", "Only those faces of Mg₃P₂ that have small cells were tried, so it may have one of lower energy.", "Nothing tests how far the two crystals would react in time, or whether this interface could be grown. Other faces, endings or oxygen contents can give very different values."], "substrate": {"formula": "KTbS2", "space_group": "R-3m", "lattice_lengths_A": [4.038, 4.038, 21.829], "face": "(10-14)", "cells_in_the_ending": 1, "outer_planes_before_relaxing": "KTbS, S at 0.4 Å, KTbS at 3.1 Å", "on_the_relaxed_bare_face": "each element's outermost atom lies at a depth of 0.0 Å for K, 0.0 Å for S and 0.4 Å for Tb", "hse06_gap_eV": 3.14, "r2scan_rvv10_gap_without_spin_orbit_coupling_eV": 2.6, "spin_orbit_coupling_included": true, "bare_ionisation_energy_eV": 5.38, "bare_electron_affinity_eV": 2.24}, "film": {"formula": "Mg3P2", "space_group": "Ia-3", "lattice_lengths_A": [11.969, 11.969, 11.969], "face": "(110)", "cells_in_the_ending": 1, "outer_planes_before_relaxing": "Mg₃P₃, Mg₃P at 0.5 Å, Mg₄P₃ at 2.3 Å, Mg₂P at 2.5 Å", "on_the_relaxed_bare_face": "each element's outermost atom lies at a depth of 0.0 Å for P and 0.1 Å for Mg", "note": "The lattice lengths are the unstrained crystal's, and the bare levels the strained film's.", "hse06_gap_eV": 2.23, "r2scan_rvv10_gap_without_spin_orbit_coupling_eV": 1.91, "spin_orbit_coupling_included": false, "bare_ionisation_energy_eV": 5.51, "bare_electron_affinity_eV": 3.28}, "fit": "2 cells of Mg₃P₂(110) on 6 of KTbS₂(10-14), with [001] along [1-210], in 209.4 Å² and 368 atoms; the film is strained by +2.1% and +1.2% in the plane and −0.8% along its normal", "values": {"valence_offset_eV": 1.04, "conduction_offset_eV": 0.13, "work_of_separation_J_per_m2": 0.86, "shortest_distance_across_A": 2.5, "interface_dipole_eV": 1.17, "alignment": "between types I and II, as the two conduction edges are nearly level"}, "standard_errors": {"work_of_separation_J_per_m2": 0.01, "valence_offset_eV": 0.01, "conduction_offset_eV": 0.01, "interface_dipole_eV": 0.06}, "definitions": {"valence_offset_eV": "The film's valence edge less the substrate's.", "conduction_offset_eV": "The film's conduction edge less the substrate's.", "work_of_separation_J_per_m2": "The energy to part the interface into two relaxed slabs, with the film still strained.", "shortest_distance_across_A": "The shortest distance between an atom of the substrate and one of the film.", "interface_dipole_eV": "How far joining raises the film's levels against the substrate's, from where a common vacuum level puts them.", "standard_errors": "Rough allowances for tied endings, a field in a slab, charge in r²SCAN's bands or a semimetal's gap on the k-mesh. They aren't statistical, and leave out the method's own error."}, "search": ["the learned potential PET-MAD, with D3's dispersion, relaxed 32 placings of 2 pairs of endings, and has a work of separation of 0.93 J/m² for this one", "KTbS₂ ends, before relaxing and in one cell of its face, in KTbS, S at 0.4 Å, KTbS at 3.1 Å", "Mg₃P₂ ends, before relaxing and in one cell of its face, in Mg₃P₃, Mg₃P at 0.5 Å, Mg₄P₃ at 2.3 Å, Mg₂P at 2.5 Å", "the potential has no spin, and was given Y in place of Tb"], "other_endings": ["in the same DFT with Mg₃P₂ ending in Mg₄P₃, Mg₂P at 0.4 Å, Mg₃P₃ at 2.2 Å, Mg₃P at 2.5 Å, which ranks 0.02 J/m² behind: valence offset +1.07 eV, conduction offset +0.16 eV, dipole +1.28 eV and work of separation 0.84 J/m², with a bare ionisation energy of 5.60 eV for Mg₃P₂ and Mg–S nearest across (its joined cell's furthest atom, of K, moved 0.64 Å)", "another pair of endings ties with the first, in this ranking or in the potential's alone, so its values could have come first"], "bonding": "shortest distance across 2.50 Å (Mg–S, the film's atom first); contacts within 1.17 times their covalent radii and 0.7 Å of both atoms' shortest: Mg–S 4.3 per nm² at 2.50–2.78 Å, P–Tb 1.9 per nm² at 2.72–2.80 Å, P–K 1.9 per nm² at 2.98–3.07 Å, Mg–Tb 0.5 per nm² at 3.41 Å", "structure": {"cell_A": [[12.115, 0.0, 0.0], [0.0, 17.285, 0.0], [0.0, 0.0, 53.76]], "symbols": "S K Tb S S K Tb S S K Tb S S K Tb S S K Tb S S K Tb S S K Tb S S K Tb S S K Tb S S K Tb S S K Tb S S K Tb S S K Tb S S K Tb S S K Tb S S K Tb S S K Tb S S K Tb S S K Tb S S K Tb S S K Tb S S K Tb S S K Tb S S K Tb S S K Tb S S K Tb S S K Tb S S K Tb S S K Tb S S K Tb S S K Tb S S K Tb S S K Tb S S K Tb S S K Tb S S K Tb S S K Tb S S K Tb S S K Tb S S K Tb S S K Tb S S K Tb S P Mg Mg Mg P P Mg Mg Mg P Mg Mg P Mg P P Mg P Mg Mg P Mg Mg Mg P P Mg Mg Mg P Mg Mg P Mg P P Mg P Mg Mg P Mg Mg Mg P P Mg Mg Mg P Mg Mg P Mg P P Mg P Mg Mg P Mg Mg Mg P P Mg Mg Mg P Mg Mg P Mg P P Mg P Mg Mg P Mg Mg Mg P P Mg Mg Mg P Mg Mg P Mg P P Mg P Mg Mg P Mg Mg Mg P P Mg Mg Mg P Mg Mg P Mg P P Mg P Mg Mg P Mg Mg Mg P P Mg Mg Mg P Mg Mg P Mg P P Mg P Mg Mg P Mg Mg Mg P P Mg Mg Mg P Mg Mg P Mg P P Mg P Mg Mg P Mg Mg Mg P P Mg Mg Mg P Mg Mg P Mg P P Mg P Mg Mg P Mg Mg Mg P P Mg Mg Mg P Mg Mg P Mg P P Mg P Mg Mg", "substrate_atoms": 168, "positions_from_the_learned_potential_A": [[2.02, 8.43, 7.14], [0.01, 5.93, 7.14], [12.11, 1.52, 7.52], [2.02, 3.44, 7.49], [4.04, 1.64, 10.16], [2.02, 7.82, 10.23], [2.02, 3.56, 10.23], [12.11, 5.41, 10.41], [2.02, 3.53, 13.01], [0.0, 1.09, 13.19], [0.0, 5.42, 13.19], [2.02, 7.3, 13.36], [4.04, 5.42, 15.95], [2.02, 2.98, 16.13], [2.02, 7.3, 16.13], [0.0, 0.54, 16.31], [2.02, 7.31, 18.9], [0.0, 4.87, 19.08], [0.0, 0.55, 19.08], [2.02, 2.43, 19.25], [4.03, 0.56, 21.82], [2.0, 6.76, 21.99], [1.97, 2.39, 22.01], [12.07, 4.29, 22.07], [1.83, 2.45, 24.85], [12.08, 0.03, 25.33], [11.95, 4.33, 24.69], [1.77, 6.15, 25.04], [2.02, 17.07, 7.14], [0.01, 14.58, 7.14], [12.11, 10.16, 7.52], [2.02, 12.08, 7.49], [4.04, 10.29, 10.16], [2.02, 16.46, 10.23], [2.02, 12.2, 10.23], [12.11, 14.05, 10.41], [2.02, 12.18, 13.01], [0.0, 9.74, 13.19], [-0.0, 14.06, 13.19], [2.02, 15.94, 13.36], [4.04, 14.06, 15.95], [2.02, 11.62, 16.13], [2.02, 15.94, 16.13], [0.0, 9.19, 16.31], [2.02, 15.95, 18.9], [-0.0, 13.51, 19.08], [-0.0, 9.19, 19.08], [2.02, 11.07, 19.25], [4.09, 9.18, 21.82], [2.05, 15.39, 21.93], [2.08, 11.03, 21.99], [0.06, 12.92, 22.06], [2.02, 11.03, 24.77], [0.03, 8.63, 25.11], [0.21, 13.07, 24.67], [2.11, 14.84, 24.9], [6.06, 8.43, 7.14], [4.04, 5.93, 7.14], [4.04, 1.52, 7.52], [6.06, 3.44, 7.49], [8.08, 1.64, 10.16], [6.06, 7.82, 10.23], [6.06, 3.56, 10.23], [4.04, 5.41, 10.41], [6.06, 3.53, 13.01], [4.04, 1.09, 13.19], [4.04, 5.42, 13.19], [6.06, 7.3, 13.36], [8.08, 5.42, 15.95], [6.06, 2.98, 16.13], [6.06, 7.3, 16.13], [4.04, 0.54, 16.31], [6.06, 7.31, 18.9], [4.04, 4.87, 19.08], [4.04, 0.55, 19.08], [6.06, 2.43, 19.25], [8.01, 0.54, 21.82], [6.05, 6.71, 22.05], [6.02, 2.44, 22.02], [3.98, 4.27, 22.21], [5.95, 2.44, 25.05], [3.94, 17.28, 24.79], [3.85, 4.38, 24.96], [5.96, 6.14, 25.25], [6.06, 17.07, 7.14], [4.04, 14.58, 7.14], [4.04, 10.16, 7.52], [6.06, 12.08, 7.49], [8.08, 10.29, 10.16], [6.06, 16.46, 10.23], [6.06, 12.2, 10.23], [4.04, 14.05, 10.41], [6.06, 12.18, 13.01], [4.04, 9.74, 13.19], [4.04, 14.06, 13.19], [6.06, 15.94, 13.36], [8.08, 14.06, 15.95], [6.06, 11.62, 16.13], [6.06, 15.94, 16.13], [4.04, 9.19, 16.31], [6.06, 15.95, 18.9], [4.04, 13.51, 19.08], [4.04, 9.19, 19.08], [6.06, 11.07, 19.25], [8.09, 9.2, 21.83], [6.04, 15.37, 22.09], [6.11, 11.08, 22.04], [4.11, 12.89, 22.24], [6.24, 11.11, 25.06], [4.11, 8.67, 24.81], [4.04, 12.94, 25.07], [6.06, 14.85, 25.59], [10.1, 8.43, 7.14], [8.08, 5.93, 7.14], [8.08, 1.52, 7.52], [10.1, 3.44, 7.49], [0.0, 1.64, 10.16], [10.1, 7.82, 10.23], [10.1, 3.56, 10.23], [8.08, 5.41, 10.41], [10.1, 3.53, 13.01], [8.08, 1.09, 13.19], [8.08, 5.42, 13.19], [10.1, 7.3, 13.36], [12.11, 5.42, 15.95], [10.1, 2.98, 16.13], [10.1, 7.3, 16.13], [8.08, 0.54, 16.31], [10.1, 7.31, 18.9], [8.08, 4.87, 19.08], [8.08, 0.55, 19.08], [10.1, 2.43, 19.25], [12.1, 0.54, 21.84], [10.07, 6.74, 21.94], [10.03, 2.4, 21.99], [8.0, 4.29, 22.24], [10.05, 2.43, 24.66], [8.07, 17.28, 24.82], [8.09, 4.33, 25.08], [10.09, 6.26, 24.95], [10.1, 17.07, 7.14], [8.08, 14.58, 7.14], [8.08, 10.16, 7.52], [10.1, 12.08, 7.49], [0.0, 10.29, 10.16], [10.1, 16.46, 10.23], [10.1, 12.2, 10.23], [8.08, 14.05, 10.41], [10.1, 12.18, 13.01], [8.08, 9.74, 13.19], [8.08, 14.06, 13.19], [10.1, 15.94, 13.36], [12.11, 14.06, 15.95], [10.1, 11.62, 16.13], [10.1, 15.94, 16.13], [8.08, 9.19, 16.31], [10.1, 15.95, 18.9], [8.08, 13.51, 19.08], [8.08, 9.19, 19.08], [10.1, 11.07, 19.25], [0.01, 9.19, 21.84], [10.12, 15.41, 21.95], [10.13, 11.04, 22.0], [8.11, 12.95, 22.26], [10.29, 11.13, 24.79], [8.05, 8.56, 24.86], [8.25, 13.02, 25.06], [10.32, 14.81, 24.94], [0.16, 1.86, 46.62], [5.3, 0.1, 46.26], [10.56, 12.98, 46.38], [1.44, 17.04, 46.25], [11.87, 15.14, 46.37], [11.95, 6.4, 46.47], [1.37, 13.3, 45.92], [10.64, 0.15, 46.0], [11.25, 4.04, 46.13], [0.11, 11.09, 46.24], [1.52, 6.36, 44.66], [1.52, 2.26, 44.55], [3.25, 0.18, 44.54], [7.92, 1.98, 44.39], [9.28, 4.19, 44.34], [9.15, 12.95, 44.31], [4.44, 15.16, 44.35], [9.12, 17.04, 44.09], [10.77, 14.97, 44.02], [10.78, 10.94, 44.05], [0.11, 6.23, 42.38], [1.52, 13.15, 42.34], [1.9, 17.21, 42.37], [10.81, 4.02, 42.25], [0.4, 2.12, 42.2], [0.41, 10.78, 42.2], [10.77, 0.27, 42.13], [1.84, 4.36, 42.06], [7.49, 17.02, 42.04], [0.14, 15.31, 42.02], [4.72, 2.04, 40.39], [10.83, 6.59, 40.33], [3.13, 13.14, 40.31], [10.45, 14.96, 40.17], [3.15, 17.26, 40.11], [9.21, 17.25, 40.12], [7.96, 2.27, 40.06], [3.16, 4.08, 39.92], [1.52, 1.99, 39.9], [1.57, 15.18, 39.84], [0.12, 10.57, 38.21], [10.87, 0.19, 38.16], [10.48, 4.25, 38.15], [7.63, 16.98, 38.09], [11.96, 6.46, 38.02], [11.94, 15.1, 38.02], [1.57, 4.57, 37.94], [4.43, 0.03, 37.88], [10.87, 12.71, 37.88], [0.11, 2.34, 37.83], [1.58, 15.01, 36.19], [1.52, 10.91, 36.14], [9.22, 0.18, 36.11], [1.9, 1.99, 35.98], [9.21, 12.93, 35.92], [9.2, 4.29, 35.92], [10.46, 15.24, 35.86], [3.13, 17.05, 35.73], [10.83, 6.32, 35.7], [10.77, 2.21, 35.65], [0.12, 14.89, 34.01], [1.48, 4.51, 33.96], [7.92, 17.2, 33.95], [10.78, 12.66, 33.9], [0.39, 10.77, 33.82], [0.42, 2.13, 33.82], [4.72, 0.25, 33.74], [1.87, 12.98, 33.68], [1.48, 17.03, 33.68], [0.12, 6.66, 33.63], [10.85, 2.04, 31.96], [10.88, 15.19, 31.9], [9.21, 13.16, 31.92], [4.33, 14.95, 31.83], [9.3, 17.24, 31.8], [3.1, 17.25, 31.75], [1.9, 2.27, 31.63], [9.32, 4.06, 31.6], [1.45, 10.64, 31.43], [7.66, 15.22, 31.44], [0.18, 1.93, 29.67], [4.81, 0.22, 29.87], [10.49, 12.84, 29.76], [1.61, 16.98, 29.64], [11.97, 15.04, 29.49], [11.91, 6.44, 29.37], [1.6, 13.18, 29.44], [10.54, 17.26, 29.54], [10.88, 4.06, 29.41], [0.11, 10.98, 29.12], [1.77, 6.34, 27.65], [1.86, 2.3, 27.7], [3.3, 0.23, 27.78], [8.21, 1.93, 28.1], [9.03, 4.21, 27.67], [3.41, 4.29, 27.7], [4.22, 15.18, 27.6], [9.04, 17.01, 27.63], [10.36, 14.96, 27.42], [10.31, 10.94, 27.32], [6.22, 10.5, 46.62], [11.36, 8.74, 46.26], [4.51, 4.33, 46.38], [7.5, 8.39, 46.25], [5.81, 6.49, 46.37], [5.89, 15.04, 46.47], [7.42, 4.65, 45.92], [4.59, 8.79, 46.0], [5.19, 12.68, 46.13], [6.16, 2.45, 46.24], [7.57, 15.01, 44.66], [7.57, 10.9, 44.55], [9.31, 8.82, 44.54], [1.87, 10.63, 44.39], [3.22, 12.84, 44.34], [3.1, 4.31, 44.31], [10.5, 6.52, 44.35], [3.06, 8.39, 44.09], [4.72, 6.32, 44.02], [4.72, 2.29, 44.05], [6.16, 14.87, 42.38], [7.57, 4.5, 42.34], [7.96, 8.56, 42.37], [4.75, 12.66, 42.25], [6.46, 10.76, 42.2], [6.47, 2.14, 42.2], [4.71, 8.91, 42.13], [7.89, 13.0, 42.06], [1.44, 8.38, 42.04], [6.2, 6.67, 42.02], [10.78, 10.69, 40.39], [4.77, 15.23, 40.33], [9.19, 4.5, 40.31], [4.4, 6.31, 40.17], [9.2, 8.61, 40.11], [3.15, 8.61, 40.12], [1.9, 10.91, 40.06], [9.22, 12.73, 39.92], [7.58, 10.63, 39.9], [7.63, 6.54, 39.84], [6.18, 1.93, 38.21], [4.81, 8.84, 38.16], [4.43, 12.89, 38.15], [1.57, 8.34, 38.09], [5.9, 15.1, 38.02], [5.88, 6.45, 38.02], [7.63, 13.21, 37.94], [10.49, 8.67, 37.88], [4.81, 4.07, 37.88], [6.17, 10.98, 37.83], [7.64, 6.36, 36.19], [7.58, 2.27, 36.14], [3.16, 8.82, 36.11], [7.95, 10.63, 35.98], [3.15, 4.29, 35.92], [3.15, 12.93, 35.92], [4.4, 6.59, 35.86], [9.19, 8.41, 35.73], [4.77, 14.96, 35.7], [4.71, 10.86, 35.65], [6.18, 6.24, 34.01], [7.54, 13.15, 33.96], [1.87, 8.56, 33.95], [4.72, 4.02, 33.9], [6.45, 2.13, 33.82], [6.47, 10.77, 33.82], [10.78, 8.89, 33.74], [7.93, 4.34, 33.68], [7.54, 8.39, 33.68], [6.18, 15.3, 33.63], [4.66, 10.69, 32.05], [4.69, 6.63, 32.03], [3.09, 4.53, 31.93], [10.49, 6.33, 31.72], [3.07, 8.63, 31.78], [9.28, 8.64, 31.73], [7.99, 10.92, 31.67], [3.1, 12.71, 31.54], [7.7, 1.97, 31.59], [1.53, 6.57, 31.34], [6.17, 10.55, 29.92], [10.83, 8.83, 29.61], [4.55, 4.27, 29.92], [7.63, 8.38, 29.82], [5.98, 6.48, 29.82], [5.8, 15.13, 29.73], [7.65, 4.6, 29.72], [4.45, 8.67, 29.66], [4.91, 12.72, 29.63], [6.21, 2.32, 29.61], [7.38, 15.14, 27.84], [7.22, 10.81, 27.66], [9.0, 8.86, 27.76], [2.24, 10.62, 27.5], [3.38, 12.84, 27.69], [8.76, 12.91, 27.8], [9.92, 6.53, 27.45], [3.19, 8.35, 27.64], [4.93, 6.49, 27.51], [4.92, 2.21, 27.44]], "relaxed_positions_A": [[2.02, 8.43, 7.14], [0.01, 5.93, 7.14], [12.11, 1.52, 7.52], [2.02, 3.44, 7.49], [4.04, 1.64, 10.16], [2.02, 7.82, 10.23], [2.02, 3.56, 10.23], [12.11, 5.41, 10.41], [2.02, 3.53, 13.01], [0.0, 1.09, 13.19], [0.0, 5.42, 13.19], [2.02, 7.3, 13.36], [4.04, 5.42, 15.95], [2.02, 2.98, 16.13], [2.02, 7.3, 16.13], [0.0, 0.54, 16.31], [2.02, 7.31, 18.9], [0.0, 4.87, 19.08], [0.0, 0.55, 19.08], [2.02, 2.43, 19.25], [4.03, 0.55, 21.82], [1.99, 6.75, 22.0], [1.97, 2.39, 22.02], [12.07, 4.3, 22.09], [1.84, 2.45, 24.82], [12.08, 0.04, 25.38], [11.95, 4.33, 24.72], [1.77, 6.16, 25.03], [2.02, 17.07, 7.14], [0.01, 14.58, 7.14], [12.11, 10.16, 7.52], [2.02, 12.08, 7.49], [4.04, 10.29, 10.16], [2.02, 16.46, 10.23], [2.02, 12.2, 10.23], [12.11, 14.05, 10.41], [2.02, 12.18, 13.01], [0.0, 9.74, 13.19], [0.0, 14.06, 13.19], [2.02, 15.94, 13.36], [4.04, 14.06, 15.95], [2.02, 11.62, 16.13], [2.02, 15.94, 16.13], [0.0, 9.19, 16.31], [2.02, 15.95, 18.9], [0.0, 13.51, 19.08], [0.0, 9.19, 19.08], [2.02, 11.07, 19.25], [4.09, 9.18, 21.82], [2.04, 15.4, 21.94], [2.08, 11.03, 22.01], [0.06, 12.93, 22.06], [2.01, 11.03, 24.77], [0.02, 8.64, 25.13], [0.2, 13.08, 24.68], [2.11, 14.84, 24.9], [6.06, 8.43, 7.14], [4.04, 5.93, 7.14], [4.04, 1.52, 7.52], [6.06, 3.44, 7.49], [8.08, 1.64, 10.16], [6.06, 7.82, 10.23], [6.06, 3.56, 10.23], [4.04, 5.41, 10.41], [6.06, 3.53, 13.01], [4.04, 1.09, 13.19], [4.04, 5.42, 13.19], [6.06, 7.3, 13.36], [8.08, 5.42, 15.95], [6.06, 2.98, 16.13], [6.06, 7.3, 16.13], [4.04, 0.54, 16.31], [6.06, 7.31, 18.9], [4.04, 4.87, 19.08], [4.04, 0.55, 19.08], [6.06, 2.43, 19.25], [8.01, 0.53, 21.81], [6.05, 6.72, 22.06], [6.02, 2.45, 22.04], [3.98, 4.28, 22.19], [5.94, 2.44, 25.03], [3.94, 17.28, 24.79], [3.84, 4.4, 24.95], [5.96, 6.15, 25.25], [6.06, 17.07, 7.14], [4.04, 14.58, 7.14], [4.04, 10.16, 7.52], [6.06, 12.08, 7.49], [8.08, 10.29, 10.16], [6.06, 16.46, 10.23], [6.06, 12.2, 10.23], [4.04, 14.05, 10.41], [6.06, 12.18, 13.01], [4.04, 9.74, 13.19], [4.04, 14.06, 13.19], [6.06, 15.94, 13.36], [8.08, 14.06, 15.95], [6.06, 11.62, 16.13], [6.06, 15.94, 16.13], [4.04, 9.19, 16.31], [6.06, 15.95, 18.9], [4.04, 13.51, 19.08], [4.04, 9.19, 19.08], [6.06, 11.07, 19.25], [8.09, 9.19, 21.83], [6.04, 15.37, 22.1], [6.11, 11.09, 22.06], [4.1, 12.9, 22.22], [6.22, 11.11, 25.01], [4.1, 8.68, 24.8], [4.04, 12.95, 25.07], [6.07, 14.85, 25.59], [10.1, 8.43, 7.14], [8.08, 5.93, 7.14], [8.08, 1.52, 7.52], [10.1, 3.44, 7.49], [0.0, 1.64, 10.16], [10.1, 7.82, 10.23], [10.1, 3.56, 10.23], [8.08, 5.41, 10.41], [10.1, 3.53, 13.01], [8.08, 1.09, 13.19], [8.08, 5.42, 13.19], [10.1, 7.3, 13.36], [12.11, 5.42, 15.95], [10.1, 2.98, 16.13], [10.1, 7.3, 16.13], [8.08, 0.54, 16.31], [10.1, 7.31, 18.9], [8.08, 4.87, 19.08], [8.08, 0.55, 19.08], [10.1, 2.43, 19.25], [12.09, 0.53, 21.83], [10.08, 6.75, 21.95], [10.03, 2.4, 22.0], [8.01, 4.29, 22.23], [10.05, 2.42, 24.66], [8.06, 17.29, 24.82], [8.09, 4.34, 25.08], [10.08, 6.27, 24.95], [10.1, 17.07, 7.14], [8.08, 14.58, 7.14], [8.08, 10.16, 7.52], [10.1, 12.08, 7.49], [0.0, 10.29, 10.16], [10.1, 16.46, 10.23], [10.1, 12.2, 10.23], [8.08, 14.05, 10.41], [10.1, 12.18, 13.01], [8.08, 9.74, 13.19], [8.08, 14.06, 13.19], [10.1, 15.94, 13.36], [12.11, 14.06, 15.95], [10.1, 11.62, 16.13], [10.1, 15.94, 16.13], [8.08, 9.19, 16.31], [10.1, 15.95, 18.9], [8.08, 13.51, 19.08], [8.08, 9.19, 19.08], [10.1, 11.07, 19.25], [0.02, 9.18, 21.84], [10.12, 15.41, 21.96], [10.12, 11.05, 22.02], [8.12, 12.96, 22.25], [10.28, 11.12, 24.79], [8.05, 8.57, 24.87], [8.23, 13.03, 25.06], [10.31, 14.82, 24.93], [0.17, 1.86, 46.67], [5.3, 0.1, 46.3], [10.57, 12.98, 46.42], [1.44, 17.04, 46.29], [11.87, 15.14, 46.41], [11.96, 6.4, 46.51], [1.37, 13.3, 45.96], [10.65, 0.15, 46.05], [11.25, 4.04, 46.17], [0.11, 11.09, 46.29], [1.52, 6.36, 44.7], [1.52, 2.26, 44.59], [3.26, 0.18, 44.58], [7.93, 1.98, 44.43], [9.28, 4.2, 44.38], [9.16, 12.96, 44.35], [4.45, 15.17, 44.39], [9.12, 17.04, 44.14], [10.78, 14.97, 44.07], [10.78, 10.94, 44.09], [0.11, 6.23, 42.42], [1.52, 13.15, 42.38], [1.91, 17.21, 42.41], [10.81, 4.02, 42.29], [0.41, 2.12, 42.24], [0.42, 10.78, 42.24], [10.78, 0.27, 42.17], [1.84, 4.36, 42.1], [7.5, 17.02, 42.08], [0.15, 15.31, 42.06], [4.73, 2.05, 40.43], [10.83, 6.59, 40.37], [3.14, 13.14, 40.35], [10.46, 14.96, 40.22], [3.15, 17.26, 40.16], [9.21, 17.26, 40.16], [7.96, 2.27, 40.1], [3.17, 4.08, 39.96], [1.53, 1.99, 39.94], [1.58, 15.18, 39.89], [0.12, 10.57, 38.25], [10.87, 0.2, 38.2], [10.49, 4.25, 38.2], [7.63, 16.98, 38.14], [11.96, 6.46, 38.06], [11.94, 15.1, 38.06], [1.57, 4.57, 37.98], [4.43, 0.03, 37.92], [10.88, 12.72, 37.92], [0.12, 2.34, 37.87], [1.58, 15.01, 36.23], [1.52, 10.91, 36.18], [9.22, 0.18, 36.15], [1.9, 1.99, 36.02], [9.21, 12.93, 35.96], [9.21, 4.29, 35.96], [10.46, 15.24, 35.9], [3.14, 17.05, 35.77], [10.84, 6.32, 35.74], [10.78, 2.22, 35.69], [0.13, 14.89, 34.05], [1.49, 4.51, 34.0], [7.93, 17.2, 34.0], [10.79, 12.66, 33.94], [0.4, 10.77, 33.86], [0.42, 2.13, 33.87], [4.73, 0.25, 33.79], [1.87, 12.98, 33.73], [1.49, 17.03, 33.72], [0.13, 6.66, 33.67], [10.85, 2.04, 32.01], [10.89, 15.19, 31.94], [9.21, 13.16, 31.95], [4.33, 14.95, 31.87], [9.3, 17.24, 31.83], [3.1, 17.25, 31.78], [1.91, 2.27, 31.67], [9.31, 4.07, 31.62], [1.45, 10.64, 31.46], [7.66, 15.22, 31.47], [0.18, 1.93, 29.7], [4.8, 0.22, 29.89], [10.48, 12.84, 29.79], [1.62, 16.97, 29.67], [11.97, 15.04, 29.5], [11.9, 6.44, 29.38], [1.62, 13.18, 29.47], [10.53, 17.26, 29.57], [10.87, 4.06, 29.45], [0.11, 10.98, 29.13], [1.78, 6.34, 27.67], [1.87, 2.31, 27.77], [3.3, 0.23, 27.79], [8.21, 1.92, 28.13], [9.06, 4.19, 27.67], [3.41, 4.29, 27.7], [4.22, 15.19, 27.64], [9.06, 17.02, 27.62], [10.37, 14.95, 27.43], [10.31, 10.94, 27.33], [6.22, 10.5, 46.67], [11.36, 8.75, 46.3], [4.51, 4.33, 46.42], [7.5, 8.4, 46.29], [5.81, 6.5, 46.41], [5.9, 15.04, 46.51], [7.43, 4.66, 45.96], [4.59, 8.79, 46.05], [5.2, 12.69, 46.17], [6.17, 2.45, 46.29], [7.58, 15.01, 44.7], [7.58, 10.9, 44.59], [9.31, 8.82, 44.58], [1.87, 10.63, 44.43], [3.23, 12.84, 44.38], [3.1, 4.31, 44.35], [10.51, 6.52, 44.39], [3.06, 8.4, 44.14], [4.72, 6.33, 44.07], [4.73, 2.29, 44.09], [6.17, 14.88, 42.42], [7.58, 4.5, 42.38], [7.97, 8.56, 42.41], [4.76, 12.66, 42.29], [6.47, 10.76, 42.24], [6.47, 2.14, 42.24], [4.72, 8.91, 42.17], [7.9, 13.0, 42.1], [1.44, 8.38, 42.08], [6.21, 6.67, 42.06], [10.78, 10.69, 40.43], [4.78, 15.24, 40.37], [9.19, 4.5, 40.35], [4.4, 6.32, 40.22], [9.21, 8.62, 40.16], [3.15, 8.61, 40.16], [1.9, 10.91, 40.1], [9.23, 12.73, 39.96], [7.58, 10.64, 39.94], [7.64, 6.54, 39.89], [6.18, 1.93, 38.25], [4.81, 8.84, 38.2], [4.43, 12.89, 38.2], [1.58, 8.34, 38.14], [5.91, 15.1, 38.06], [5.89, 6.46, 38.06], [7.63, 13.21, 37.98], [10.49, 8.67, 37.92], [4.82, 4.07, 37.92], [6.17, 10.98, 37.87], [7.64, 6.37, 36.23], [7.58, 2.27, 36.18], [3.16, 8.82, 36.15], [7.96, 10.64, 36.02], [3.15, 4.29, 35.96], [3.15, 12.94, 35.96], [4.4, 6.59, 35.9], [9.2, 8.41, 35.77], [4.78, 14.96, 35.74], [4.72, 10.86, 35.69], [6.19, 6.25, 34.05], [7.54, 13.16, 34.0], [1.87, 8.56, 34.0], [4.73, 4.02, 33.94], [6.45, 2.13, 33.86], [6.48, 10.77, 33.87], [10.78, 8.89, 33.79], [7.93, 4.34, 33.73], [7.55, 8.39, 33.72], [6.18, 15.31, 33.67], [4.66, 10.69, 32.1], [4.7, 6.63, 32.06], [3.09, 4.53, 31.96], [10.48, 6.33, 31.77], [3.07, 8.63, 31.81], [9.29, 8.64, 31.76], [8.0, 10.92, 31.71], [3.1, 12.71, 31.57], [7.69, 1.97, 31.61], [1.53, 6.57, 31.37], [6.17, 10.54, 29.96], [10.82, 8.83, 29.64], [4.55, 4.28, 29.94], [7.63, 8.38, 29.85], [5.98, 6.48, 29.84], [5.8, 15.14, 29.74], [7.66, 4.6, 29.73], [4.43, 8.67, 29.68], [4.92, 12.71, 29.66], [6.22, 2.33, 29.61], [7.4, 15.15, 27.86], [7.21, 10.8, 27.7], [9.0, 8.86, 27.77], [2.22, 10.62, 27.52], [3.39, 12.83, 27.7], [8.77, 12.91, 27.8], [9.94, 6.53, 27.47], [3.2, 8.36, 27.62], [4.94, 6.5, 27.52], [4.93, 2.21, 27.44]], "largest_force_eV_per_A": 0.062}, "run_times": ["structure search with the learned potential PET-MAD and D3 (368 atoms): 1,056 s on 16 vCPUs (AMD EPYC).", "r²SCAN+rVV10 potentials and edges of a bulk crystal in our DFT code, 2 runs (4 to 40 atoms): 4 to 16 s each on 16 vCPUs (AMD EPYC, Intel Xeon).", "HSE06 band edges of a bulk crystal in our DFT code (4 atoms): 38 s on 16 vCPUs (Intel Xeon).", "HSE06 band edges of a bulk crystal in our DFT code (40 atoms): 53 s on 16 vCPUs (Intel Xeon).", "r²SCAN+rVV10 relaxation of a slab in our DFT code, 2 runs (368 atoms): 547 to 693 s each on 60 vCPUs (Intel Xeon).", "r²SCAN+rVV10 single point of a slab in our DFT code, 2 runs (368 atoms): 260 to 295 s each on 60 vCPUs (Intel Xeon).", "r²SCAN+rVV10 relaxation of a slab in our DFT code, 3 runs (168 to 200 atoms): 300 to 341 s each on 16 vCPUs (AMD EPYC, Intel Xeon).", "r²SCAN+rVV10 single point of a slab in our DFT code, 3 runs (168 to 200 atoms): 132 to 219 s each on 16 vCPUs (Intel Xeon).", "r²SCAN+rVV10 relaxation of a slab in our DFT code, with no result as it stopped with an error, 4 runs: 403 to 422 s each on 16 vCPUs (Intel Xeon).", "r²SCAN+rVV10 single point of a slab in our DFT code, with no result as it stopped with an error, 4 runs: 386 to 578 s each on 16 vCPUs (AMD EPYC, Intel Xeon)."]}